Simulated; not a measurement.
{"material": "amorphous Si₅₄La₃₈Sc₈ oxynitride with 22% N", "family": "silicate, aluminate and oxynitride glasses", "design": {"Al": 0, "Mg": 0, "Sr": 0, "La": 38, "Y": 0, "Sc": 8, "Ta": 0, "Ti": 0, "nitrogen": 22}, "nominal_atomic_percent": {"Si": 20.81, "La": 14.65, "Sc": 3.08, "O": 47.94, "N": 13.52}, "method": "One small cell of this glass, which a learned potential quenched from the melt. r²SCAN in the DFT code relaxed the atoms without spin, in a cell whose volume the potential had set, and HSE06 was run on the result. A gap lies between a cell's highest filled and lowest empty levels at Γ, so tail and defect states count. The formation energy is from the elements' crystals and O₂ and N₂ molecules, with no correction. The quench is many orders of magnitude faster than any real melt's, and the glass has no hydrogen or pores, so a deposited film may be denser or lighter. This composition may crystallise, unmix or lose nitrogen when it is really melted.", "check_against_measurements": "None of these values has been checked against measurements.", "atoms_in_the_cell": {"La": 12, "N": 11, "O": 40, "Sc": 3, "Si": 17}, "shows_crystalline_order": false, "formation_energy_ev_per_atom": -2.881, "r2scan_gap_ev": 3.711, "hse06_gap_ev": 4.716, "relaxation": {"converged": true, "steps": 14, "energy_change_ev": -0.237, "largest_force_left_ev_per_angstrom": 0.074}, "structure_from_the_learned_potential": {"cubic_cell_side_angstrom": 10.526, "positions_angstrom": {"La": [[0.171, 9.718, 9.981], [1.411, 3.545, 7.411], [8.519, 3.376, 10.399], [5.587, 5.558, 8.355], [7.668, 3.018, 5.969], [0.633, 2.201, 4.075], [5.632, 4.063, 2.34], [4.808, 1.446, 7.749], [1.604, 6.113, 4.37], [5.959, 9.608, 5.417], [8.293, 0.644, 2.092], [1.204, 5.885, 0.198]], "N": [[3.346, 7.041, 0.502], [3.865, 9.771, 10.011], [6.352, 6.93, 4.504], [9.474, 0.128, 4.849], [8.351, 8.213, 5.872], [4.051, 6.153, 3.117], [4.107, 5.529, 5.87], [8.851, 0.66, 10.288], [2.559, 3.652, 0.93], [1.875, 8.052, 9.033], [8.977, 10.32, 7.642]], "O": [[3.349, 2.793, 6.088], [4.891, 8.556, 2.273], [4.761, 7.711, 8.828], [3.991, 8.114, 5.004], [0.914, 5.682, 8.209], [4.05, 10.238, 6.591], [9.695, 7.364, 10.509], [7.745, 8.06, 8.671], [8.999, 3.473, 3.818], [1.871, 10.309, 4.039], [8.158, 8.837, 3.245], [6.309, 10.253, 1.004], [0.249, 9.831, 1.849], [0.179, 2.314, 1.782], [5.921, 0.224, 3.461], [10.134, 7.951, 7.884], [7.462, 5.597, 6.656], [7.854, 2.338, 8.402], [10.073, 2.136, 6.471], [8.98, 6.033, 4.504], [7.244, 2.632, 1.563], [0.1, 8.326, 4.05], [3.35, 3.987, 8.772], [5.569, 3.617, 7.076], [1.058, 4.134, 5.182], [5.186, 4.335, 0.011], [6.499, 1.133, 6.153], [1.831, 1.112, 0.069], [7.876, 5.533, 9.559], [10.511, 5.335, 2.466], [4.227, 1.935, 10.171], [1.625, 7.51, 6.309], [1.027, 0.004, 6.817], [0.398, 3.379, 9.906], [5.515, 3.502, 4.54], [2.177, 8.069, 2.633], [7.781, 5.43, 2.293], [6.571, 0.063, 8.717], [3.818, 0.517, 1.842], [7.034, 7.603, 0.472]], "Sc": [[6.993, 7.383, 2.51], [2.475, 9.4, 5.853], [5.975, 9.104, 9.864]], "Si": [[7.73, 6.596, 5.439], [4.523, 3.896, 5.79], [3.417, 0.63, 0.259], [5.19, 10.202, 2.159], [1.106, 9.261, 3.071], [1.237, 2.631, 0.594], [8.754, 8.632, 7.474], [9.099, 4.988, 3.21], [8.208, 7.048, 9.984], [9.185, 9.02, 4.516], [3.402, 8.135, 9.708], [3.768, 3.568, 10.276], [4.659, 6.632, 4.691], [1.086, 7.247, 7.809], [8.065, 0.752, 8.796], [3.639, 7.429, 2.09], [10.044, 0.491, 6.444]]}}, "structure_relaxed_by_dft": {"cubic_cell_side_angstrom": 10.526, "positions_angstrom": {"La": [[0.267, 9.711, 9.91], [1.42, 3.55, 7.406], [8.633, 3.375, 10.467], [5.67, 5.583, 8.547], [7.67, 3.046, 6.042], [0.557, 2.145, 4.038], [5.604, 3.707, 2.402], [4.872, 1.366, 7.678], [1.492, 6.034, 4.364], [5.961, 9.604, 5.238], [8.331, 0.536, 2.06], [1.351, 5.91, 10.518]], "N": [[3.435, 7.202, 0.457], [3.84, 9.872, 9.879], [6.333, 6.939, 4.739], [9.482, 0.062, 4.819], [8.403, 8.168, 5.932], [4.521, 6.288, 2.927], [3.863, 5.443, 5.617], [8.947, 0.643, 10.285], [2.587, 3.642, 1.049], [1.982, 7.906, 8.92], [9.003, 10.335, 7.644]], "O": [[3.342, 2.771, 6.218], [4.762, 8.812, 2.35], [4.864, 7.793, 8.782], [3.915, 8.055, 4.936], [0.768, 5.685, 8.032], [4.086, 10.232, 6.425], [9.792, 7.361, 0.013], [7.811, 8.061, 8.752], [8.899, 3.367, 3.87], [1.851, 10.188, 3.95], [7.98, 8.773, 3.339], [6.291, 10.322, 0.951], [0.301, 9.734, 1.762], [0.122, 2.323, 1.738], [5.904, 0.483, 3.374], [10.194, 8.045, 7.949], [7.479, 5.603, 6.856], [7.899, 2.346, 8.445], [10.071, 2.099, 6.441], [8.912, 5.875, 4.663], [7.333, 2.541, 1.554], [0.001, 8.235, 3.94], [3.169, 4.456, 9.001], [5.48, 3.715, 7.181], [1.06, 4.031, 5.153], [5.201, 4.303, 0.091], [6.561, 1.108, 6.166], [1.794, 1.158, 0.042], [7.897, 5.555, 9.736], [10.4, 5.234, 2.568], [4.076, 2.072, 9.928], [1.513, 7.535, 6.186], [1.044, 10.504, 6.76], [0.487, 3.437, 9.909], [5.539, 3.485, 4.658], [2.163, 7.887, 2.646], [7.642, 5.334, 2.451], [6.63, 0.057, 8.754], [3.887, 0.782, 1.689], [7.105, 7.659, 0.589]], "Sc": [[6.717, 7.165, 2.631], [2.487, 9.375, 5.761], [6.068, 9.114, 9.886]], "Si": [[7.728, 6.562, 5.602], [4.478, 3.899, 5.842], [3.399, 0.742, 0.122], [5.174, 10.388, 2.103], [1.085, 9.12, 3.01], [1.249, 2.669, 0.63], [8.779, 8.644, 7.522], [9.002, 4.904, 3.31], [8.274, 7.073, 10.115], [9.132, 8.958, 4.507], [3.471, 8.207, 9.609], [3.727, 3.688, 10.315], [4.65, 6.606, 4.663], [1.071, 7.242, 7.699], [8.115, 0.758, 8.82], [3.722, 7.512, 2.057], [10.054, 0.457, 6.407]]}}, "run_times": ["a learned potential's quench at 7 K/ps in LAMMPS, 4 melts to a run, 4 runs (397 to 402 atoms): 4,119 to 4,234 s each on 4 vCPUs (AMD EPYC).", "a learned potential's quench of 6 small cells in LAMMPS (83 atoms): 225 s on 4 vCPUs (AMD EPYC).", "r²SCAN relaxation, 6 runs (78 to 83 atoms): 45 to 243 s each on 16 vCPUs (AMD EPYC, Intel Xeon).", "r²SCAN single point, 6 runs (78 to 83 atoms): 8 to 29 s each on 16 vCPUs (AMD EPYC, Intel Xeon).", "HSE06 single point, 6 runs (78 to 83 atoms): 25 to 48 s each on 16 vCPUs (Intel Xeon)."]}